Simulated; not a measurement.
{"formula": "Bi7ScTi6O24", "space_group": "P1", "property": "effective masses", "method": {"name": "r²SCAN without spin–orbit coupling or phonons, as the bare bands' conductivity masses, averaged over each edge's carriers at 300 K", "program": "The DFT code and BoltzTraP2 26.3.1"}, "notes": ["A carrier's mass is the harmonic mean over directions.", "The distance to the next band is the least at one k-point, among the states within 0.1 eV of the edge.", "Spin–orbit coupling on its heavy atoms can change the masses markedly.", "Values are capped at 50 mₑ. A heavier mass is only rough, and the interpolation's noise can make it far too light.", "Coordinates of k are in the reciprocal axes of the conventional cell."], "caution": "Some of these results are doubtful; see the notes after them.", "structure": {"cell": {"a": 5.334, "b": 5.403, "c": 16.968, "alpha": 80.85, "beta": 89.9, "gamma": 89.29}, "sites": [["Bi", "1a", 0, 0, 0], ["Bi", "1a", 0.0039, 0.1634, 0.7325], ["Bi", "1a", 0.0018, 0.8973, 0.2795], ["Bi", "1a", 0.0364, 0.3031, 0.4338], ["Bi", "1a", 0.5085, 0.8018, 0.4335], ["Bi", "1a", 0.5336, 0.6668, 0.734], ["Bi", "1a", 0.5436, 0.3976, 0.2788], ["Sc", "1a", 0.5339, 0.5139, -0.0001], ["Ti", "1a", 0.0268, 0.6843, 0.6059], ["Ti", "1a", 0.0326, 0.5289, 0.88], ["Ti", "1a", 0.0332, 0.4036, 0.1186], ["Ti", "1a", 0.5028, 0.0312, 0.881], ["Ti", "1a", 0.5068, 0.9033, 0.1177], ["Ti", "1a", 0.513, 0.1854, 0.6055], ["O", "1a", 0.0519, 0.7361, 0.5033], ["O", "1a", 0.1441, 0.4228, 0.9917], ["O", "1a", 0.1951, 0.0685, 0.1219], ["O", "1a", 0.1961, 0.2005, 0.8628], ["O", "1a", 0.2625, 0.9171, 0.6417], ["O", "1a", 0.2641, 0.0792, 0.361], ["O", "1a", 0.2765, 0.4159, 0.6436], ["O", "1a", 0.2777, 0.5795, 0.362], ["O", "1a", 0.3115, 0.7134, 0.8593], ["O", "1a", 0.3264, 0.5746, 0.1208], ["O", "1a", 0.4269, 0.895, 0.9923], ["O", "1a", 0.4851, 0.2374, 0.5029], ["O", "1a", 0.5912, 0.8426, 0.222], ["O", "1a", 0.5931, 0.0519, 0.7685], ["O", "1a", 0.6963, 0.2831, 0.9119], ["O", "1a", 0.7058, 0.1949, 0.0782], ["O", "1a", 0.7503, 0.892, 0.6322], ["O", "1a", 0.7642, 0.0773, 0.3612], ["O", "1a", 0.7765, 0.5779, 0.3605], ["O", "1a", 0.7882, 0.3917, 0.6301], ["O", "1a", 0.7912, 0.7577, 0.907], ["O", "1a", 0.7968, 0.6724, 0.0816], ["O", "1a", 0.941, 0.5456, 0.767], ["O", "1a", 0.9497, 0.34, 0.2235]], "relaxed_in": "r²SCAN", "starting_structure": "a guess, made by putting other elements into another crystal's structure, and relaxing or resizing it with learned potentials"}, "values": {"electron_mass_mₑ": 1.3, "electron_masses_by_direction_mₑ": {"at 6° from b": 0.84, "at 6° from the normal to the bc plane": 0.88, "normal to the ab plane": "over 50"}, "electron_density_of_states_mass_mₑ": 1.7, "effective_density_of_conduction_states_at_300_K_per_cm3": 5.4e+19, "conduction_bottom_at": "Γ", "distance_to_the_next_conduction_band_eV": 0.36, "hole_mass_mₑ": 5.9, "hole_masses_by_direction_mₑ": {"at 8° from b": 2.5, "at 8° from a": 8.7, "normal to the ab plane": "over 50"}, "hole_density_of_states_mass_mₑ": 6.7, "effective_density_of_valence_states_at_300_K_per_cm3": 4.3e+20, "valence_top_at": "near k = (0.29, −0.45, 0.08)", "distance_to_the_next_valence_band_eV": 0.28}, "ground_state": {"method": "r²SCAN", "program": "dft", "energy_above_hull_meV_per_atom": 7, "magnetic_order": "none"}, "notes_on_the_results": {"notes": ["Electrons, whose edge lies at Γ: 0.84 mₑ at 6° from b, 0.88 at 6° from the normal to the bc plane and over 100000 normal to the ab plane, with a harmonic mean of 1.29. Their density-of-states mass, with all bands and valleys, is 1.66 mₑ. At the edge's own wavevector, the next band lies 0.38 eV higher. Among the states within 0.1 eV of the edge, that vertical distance falls to about 0.36 eV.", "Holes, whose edge lies at a point near k = (0.29, −0.45, 0.08): 2.55 mₑ at 8° from b, 8.72 at 8° from a and 1100 normal to the ab plane, with a harmonic mean of 5.91. Their density-of-states mass, with all bands and valleys, is 6.69 mₑ. At the edge's own wavevector, the next band lies 0.44 eV lower. Among the states within 0.1 eV of the edge, that vertical distance falls to about 0.28 eV.", "The remaining notes are on the crystal's structure and ground state.", "Without spin–orbit coupling, a wide gap in r²SCAN of an oxide of Bi is typically within about 10% of the measured edge of absorption."], "on_the_method": {"known_error": "We have no test on bands as narrow as its holes', whose masses depend strongly on the functional, and whose real carriers often hop as small polarons."}}, "run_times": {"this_property": ["r²SCAN single point with band energies, 6 runs (38 atoms, 24 k-points): from 20 s (bands at 2 k-points) to 3.6 min (bands at 320 k-points) on 16 vCPUs (AMD EPYC), summing to 12 min.", "BoltzTraP2, band interpolation and Boltzmann transport (38 atoms, 7 bands, 574 irreducible k-points): 6 s on 4 vCPUs (AMD EPYC).", "Together these used 3.3 vCPU-hours."]}}